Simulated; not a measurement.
{"series": "Zn clusters on monolayer MoTe₂", "what_changes": "the number of atoms", "about": "These values are gathered from the members' own records, and the series may have further members that aren't given here. A pair of members is compared in the methods that have both. The methods disagree on it if two put it in opposite orders, each by more than any stated margin, and it's otherwise too close to tell if one is within that margin. Signs are counted likewise. A percentage is null where the mean size is within the margin. Agreement between methods doesn't show that they're right.", "quantities": [{"quantity": "heaped less flat, for the whole cluster (positive if flat is lower), in eV", "methods_and_checks": ["Slab DFT in our DFT code, on the lowest flat and heaped clusters that a search with learned potentials and DFT found. Each semilocal method relaxed those, and any hybrid's or VASP's values are single points. A positive binding is a gain. One that breaks or much stretches a bond of the slab counts as reacted, and is used only where no other was found, or where most clusters react. A cluster is heaped if an atom sits on top of others, or stands over 1.2 Å above one and clearly further from the slab, so an upright one counts. Any other is called flat, and can be tilted, puckered or even three-dimensional. Either may be a saddle. This method missed our own marks against measurements. In r²SCAN+rVV10, dimers' binding on metals had a median error of 47% (0.09 eV; always guessing the measured median gives 34%), too strong in 6 of 14, with the right sign in 10 of 11 changes over 0.1 eV. Lone atoms' binding, nearly all on metals, had a median error of 26% (0.53 eV; always guessing the measured median gives 15%), too strong in 21 of 26, with the right sign in 48 of 62 changes over 0.1 eV. Whether the flat cluster of six is the lower gave the observed wetting in 50 of 59 pairs, and wrongly said 'wets' in 9 and 'does not wet' in 0, while guessing that metals alone are wetted gets 50. No nitride, silica or passivated face was among these. The search can miss a form's lowest cluster, and the slab, its mesh or a sheet's cell can be too small. A search of twice the effort from another seed, on 25 random pairs whose surface mostly stays intact, ended over 0.1 eV lower for 8 of 129 structures and as much higher for 1 (by at most 1.2 eV, or 11% of that one's binding against free atoms). It found 6 forms that the first hadn't, and missed 3. With a denser mesh (and a metal one layer thicker) or a wider sheet, the binding per atom of 12 clusters of four against free atoms moved by at most 0.09 eV (2%). Heaped less flat moved by at most 0.11 eV (10% of its mean size), but for one case whose new search missed the lowest heap, by 2.0 eV."], "members": [{"member": "2 atoms", "r²SCAN+rVV10": 0.25, "PBEsol": 0.24, "HSE06+D3(BJ)": 0.29}, {"member": "4 atoms", "r²SCAN+rVV10": -0.03, "PBEsol": 0.01, "rev-vdW-DF2": 0.05, "HSE06+D3(BJ)": 0.24}, {"member": "5 atoms", "r²SCAN+rVV10": 0.16, "PBEsol": 0.19, "rev-vdW-DF2": 0.13}, {"member": "6 atoms", "note": "Its own record lists doubts.", "r²SCAN+rVV10": 0.0, "PBEsol": -0.06, "rev-vdW-DF2": -0.1, "HSE06+D3(BJ)": 0.13}], "agreement": {"margin": 0.05, "all methods": {"on_each_member's_sign": {"agree": 2, "disagree": 1, "too_close_to_tell": 1}, "on_each_pair's_order": {"agree": 3, "disagree": 0, "too_close_to_tell": 3}}, "PBEsol against r²SCAN+rVV10": {"on_each_member's_sign": {"agree": 2, "disagree": 0, "too_close_to_tell": 2}, "on_each_pair's_order": {"agree": 4, "disagree": 0, "too_close_to_tell": 2}, "mean_difference": 0.0, "mean_absolute_difference_as_percent_of_the_mean_size": 31.8, "mean_absolute_difference_in_changes_between_members_as_percent_of_their_mean_size": 34.0}, "HSE06+D3(BJ) against r²SCAN+rVV10": {"on_each_member's_sign": {"agree": 1, "disagree": 0, "too_close_to_tell": 2}, "on_each_pair's_order": {"agree": 1, "disagree": 0, "too_close_to_tell": 2}, "mean_difference": 0.147, "mean_absolute_difference_as_percent_of_the_mean_size": 157.1, "mean_absolute_difference_in_changes_between_members_as_percent_of_their_mean_size": 82.1}, "rev-vdW-DF2 against r²SCAN+rVV10": {"on_each_member's_sign": {"agree": 1, "disagree": 0, "too_close_to_tell": 2}, "on_each_pair's_order": {"agree": 2, "disagree": 0, "too_close_to_tell": 1}, "mean_difference": -0.0167, "mean_absolute_difference_as_percent_of_the_mean_size": 110.5, "mean_absolute_difference_in_changes_between_members_as_percent_of_their_mean_size": 94.7}}}, {"quantity": "binding of the last atom, against a lone adatom, in eV", "methods_and_checks": ["Slab DFT in our DFT code, on the lowest flat and heaped clusters that a search with learned potentials and DFT found. Each semilocal method relaxed those, and any hybrid's or VASP's values are single points. A positive binding is a gain. One that breaks or much stretches a bond of the slab counts as reacted, and is used only where no other was found, or where most clusters react. A cluster is heaped if an atom sits on top of others, or stands over 1.2 Å above one and clearly further from the slab, so an upright one counts. Any other is called flat, and can be tilted, puckered or even three-dimensional. Either may be a saddle. This method missed our own marks against measurements. In r²SCAN+rVV10, dimers' binding on metals had a median error of 47% (0.09 eV; always guessing the measured median gives 34%), too strong in 6 of 14, with the right sign in 10 of 11 changes over 0.1 eV. Lone atoms' binding, nearly all on metals, had a median error of 26% (0.53 eV; always guessing the measured median gives 15%), too strong in 21 of 26, with the right sign in 48 of 62 changes over 0.1 eV. Whether the flat cluster of six is the lower gave the observed wetting in 50 of 59 pairs, and wrongly said 'wets' in 9 and 'does not wet' in 0, while guessing that metals alone are wetted gets 50. No nitride, silica or passivated face was among these. The search can miss a form's lowest cluster, and the slab, its mesh or a sheet's cell can be too small. A search of twice the effort from another seed, on 25 random pairs whose surface mostly stays intact, ended over 0.1 eV lower for 8 of 129 structures and as much higher for 1 (by at most 1.2 eV, or 11% of that one's binding against free atoms). It found 6 forms that the first hadn't, and missed 3. With a denser mesh (and a metal one layer thicker) or a wider sheet, the binding per atom of 12 clusters of four against free atoms moved by at most 0.09 eV (2%). Heaped less flat moved by at most 0.11 eV (10% of its mean size), but for one case whose new search missed the lowest heap, by 2.0 eV."], "members": [{"member": "2 atoms", "r²SCAN+rVV10": 0.24, "PBEsol": 0.27, "rev-vdW-DF2": 0.11, "HSE06+D3(BJ)": -0.11}, {"member": "3 atoms", "r²SCAN+rVV10": 0.61, "PBEsol": 0.6, "rev-vdW-DF2": 0.32}, {"member": "4 atoms", "r²SCAN+rVV10": 0.4, "PBEsol": 0.37, "rev-vdW-DF2": 0.17}, {"member": "5 atoms", "r²SCAN+rVV10": 0.54, "PBEsol": 0.55, "rev-vdW-DF2": 0.31}, {"member": "6 atoms", "note": "Its own record lists doubts.", "r²SCAN+rVV10": 0.44, "PBEsol": 0.43, "rev-vdW-DF2": 0.18}], "agreement": {"margin": 0.05, "all methods": {"on_each_member's_sign": {"agree": 4, "disagree": 1}, "on_each_pair's_order": {"agree": 8, "disagree": 0, "too_close_to_tell": 2}}, "PBEsol against r²SCAN+rVV10": {"on_each_member's_sign": {"agree": 5, "disagree": 0}, "on_each_pair's_order": {"agree": 8, "disagree": 0, "too_close_to_tell": 2}, "mean_difference": -0.002, "mean_absolute_difference_as_percent_of_the_mean_size": 4.0, "mean_absolute_difference_in_changes_between_members_as_percent_of_their_mean_size": 15.9}, "rev-vdW-DF2 against r²SCAN+rVV10": {"on_each_member's_sign": {"agree": 5, "disagree": 0}, "on_each_pair's_order": {"agree": 8, "disagree": 0, "too_close_to_tell": 2}, "mean_difference": -0.228, "mean_absolute_difference_as_percent_of_the_mean_size": 51.1, "mean_absolute_difference_in_changes_between_members_as_percent_of_their_mean_size": 39.8}}}, {"quantity": "energy per atom over the bulk metal, in eV", "methods_and_checks": ["Slab DFT in our DFT code, on the lowest flat and heaped clusters that a search with learned potentials and DFT found. Each semilocal method relaxed those, and any hybrid's or VASP's values are single points. A positive binding is a gain. One that breaks or much stretches a bond of the slab counts as reacted, and is used only where no other was found, or where most clusters react. A cluster is heaped if an atom sits on top of others, or stands over 1.2 Å above one and clearly further from the slab, so an upright one counts. Any other is called flat, and can be tilted, puckered or even three-dimensional. Either may be a saddle. This method missed our own marks against measurements. In r²SCAN+rVV10, dimers' binding on metals had a median error of 47% (0.09 eV; always guessing the measured median gives 34%), too strong in 6 of 14, with the right sign in 10 of 11 changes over 0.1 eV. Lone atoms' binding, nearly all on metals, had a median error of 26% (0.53 eV; always guessing the measured median gives 15%), too strong in 21 of 26, with the right sign in 48 of 62 changes over 0.1 eV. Whether the flat cluster of six is the lower gave the observed wetting in 50 of 59 pairs, and wrongly said 'wets' in 9 and 'does not wet' in 0, while guessing that metals alone are wetted gets 50. No nitride, silica or passivated face was among these. The search can miss a form's lowest cluster, and the slab, its mesh or a sheet's cell can be too small. A search of twice the effort from another seed, on 25 random pairs whose surface mostly stays intact, ended over 0.1 eV lower for 8 of 129 structures and as much higher for 1 (by at most 1.2 eV, or 11% of that one's binding against free atoms). It found 6 forms that the first hadn't, and missed 3. With a denser mesh (and a metal one layer thicker) or a wider sheet, the binding per atom of 12 clusters of four against free atoms moved by at most 0.09 eV (2%). Heaped less flat moved by at most 0.11 eV (10% of its mean size), but for one case whose new search missed the lowest heap, by 2.0 eV."], "members": [{"member": "2 atoms", "r²SCAN+rVV10": 1.36, "PBEsol": 1.24, "rev-vdW-DF2": 0.89}, {"member": "3 atoms", "r²SCAN+rVV10": 1.19, "PBEsol": 1.09, "rev-vdW-DF2": 0.81}, {"member": "4 atoms", "r²SCAN+rVV10": 1.17, "PBEsol": 1.07, "rev-vdW-DF2": 0.8}, {"member": "5 atoms", "r²SCAN+rVV10": 1.12, "PBEsol": 1.02, "rev-vdW-DF2": 0.77}, {"member": "6 atoms", "note": "Its own record lists doubts.", "r²SCAN+rVV10": 1.11, "PBEsol": 1.01, "rev-vdW-DF2": 0.77}], "agreement": {"margin": 0.04, "all methods": {"on_each_member's_sign": {"agree": 5, "disagree": 0}, "on_each_pair's_order": {"agree": 4, "disagree": 0, "too_close_to_tell": 6}}, "PBEsol against r²SCAN+rVV10": {"on_each_member's_sign": {"agree": 5, "disagree": 0}, "on_each_pair's_order": {"agree": 8, "disagree": 0, "too_close_to_tell": 2}, "mean_difference": -0.104, "mean_absolute_difference_as_percent_of_the_mean_size": 8.7, "mean_absolute_difference_in_changes_between_members_as_percent_of_their_mean_size": 7.0}, "rev-vdW-DF2 against r²SCAN+rVV10": {"on_each_member's_sign": {"agree": 5, "disagree": 0}, "on_each_pair's_order": {"agree": 4, "disagree": 0, "too_close_to_tell": 6}, "mean_difference": -0.382, "mean_absolute_difference_as_percent_of_the_mean_size": 32.1, "mean_absolute_difference_in_changes_between_members_as_percent_of_their_mean_size": 50.9}}}]}